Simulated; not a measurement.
{"formula": "PmGdV2O8", "space_group": "I-4m2", "property": "refractive index and optical absorption", "method": {"name": "r²SCAN by independent particles, moved to HSE06's gap, without excitons, local fields, phonons or spin–orbit coupling", "program": "our DFT code", "known_error": "We have no test on magnets or with 4f electrons held in the core, and in our tests on 54 other crystals with direct gaps over 1.2 eV, it missed the refractive index measured below the gap by 3% on average."}, "notes": ["In a magnet one shift for all transitions is crude, and those within an ion's own shell, which colour many such crystals, are missing. The 4f electrons of Pm are held in the core, so every transition from or to them is missing, and the real crystal can absorb light below these onsets. r²SCAN misplaces the f levels of Gd, so the transitions from or to them are unreliable.", "Spin–orbit coupling, which is left out, may lower the onsets.", "The onsets share the error of HSE06's gap. In our tests on 35 oxides of early transition metals to which it gave over 4 eV, HSE06's gap was always wider than the measured one, mostly an edge of absorption, by 1.0 eV on average.", "The remaining notes are on the crystal's structure and ground state.", "Pm is calculated as trivalent, with its 4f electrons held in the core, so their moment and levels are left out. Its PAW file is pslibrary's, regenerated with an added f projector that was set by agreement with VASP.", "The gap in r²SCAN is usually too narrow, but the 4f levels that are left out, above all Pr's and Tb's, can really lie inside a wide gap, and make the real one narrower still.", "r²SCAN can choose the wrong magnetic order, or give one to a crystal that really has none."], "caution": "The crystal's structure or ground state is in some doubt; see the notes after the results.", "values": {"refractive_index_at_long_wavelengths": 2.03, "electronic_permittivity": 4.12, "refractive_index_at_589_nm": 2.08, "refractive_index_at_589_nm_by_polarisation": {"across c": 2.02, "along c": 2.2}, "birefringence_at_long_wavelengths": 0.163, "birefringence_at_589_nm": 0.177, "abbe_number": 28, "onset_of_direct_absorption_at_1_per_μm_eV": 4.8, "onset_above_band_gap_eV": 0.31, "onset_of_direct_absorption_at_10_per_μm_eV": 5.21, "direct_absorption_at_589_nm_per_μm": 0, "efficiency_of_an_ideal_solar_cell_0.5_μm_thick_by_direct_absorption_percent": 0.0}, "structure": {"cell": {"a": 7.265, "c": 6.37}, "sites": [["Pm", "2a", 0, 0, 0], ["Gd", "2c", 0, 0.5, 0.25], ["V", "2b", 0, 0, 0.5], ["V", "2d", 0, 0.5, 0.75], ["O", "8i", 0.1825, 0, 0.6695], ["O", "8i", 0.3201, 0, 0.0777]], "relaxed_in": "r²SCAN", "starting_structure": "a guess, made by putting other elements into another crystal's structure, and relaxing or resizing it with learned potentials"}, "ground_state": {"method": "r²SCAN", "program": "our DFT code", "energy_above_hull_meV_per_atom": 1, "magnetic_order_without_the_4f_moments_of_Pm": "ferromagnetic", "kind_of_order_is_decided_in_this_method": false}, "notes_on_the_results": {"notes": ["Every transition is moved up by 1.14 eV, which makes the least direct gap 4.49 eV, as in HSE06. That is also its band gap.", "The transition across r²SCAN's least direct gap, at Γ, is forbidden or nearly so: its Kane energy 2|p|²/m is under 0.01 eV. The first transition at that point whose mean Kane energy is 1 eV or more lies 0.39 eV higher.", "Direct absorption that is under 1 per μm, but can still matter in a thick piece, begins at the least direct gap of 4.49 eV.", "Some polarisation reaches 1 per μm at 4.75 eV, and at 4.84 eV all of them do, a spread of 0.10 eV. By axis, it is first reached at 4.75 eV across c and 4.84 eV along c.", "Up to 11 eV, the mean ε₂, smoothed by 0.1 eV, has peaks of 6.0 at 5.6 eV, 4.0 at 6.3 eV, 6.1 at 7.9 eV and 4.9 at 10.2 eV.", "The remaining notes are on the crystal's structure and ground state.", "The magnetic order is undecided, since the lowest states are too close to rank with confidence."]}, "run_times": {"this_property": ["Our DFT code, HSE06 single point with band energies (12 atoms, 3×3×3 k-mesh, bands at 4 k-points, spin-polarised): 91 s on 16 vCPUs (Intel Xeon).", "Our DFT code, r²SCAN single point with independent-particle optics (12 atoms, 256 k-points, 119 bands, k·p interpolation between the k-points, spin-polarised): 4.4 min on 4 vCPUs (Intel Xeon).", "Our DFT code, r²SCAN single point with independent-particle optics (12 atoms, 256 k-points, 1 k-point for the optics, 47 empty bands, spin-polarised): 3.6 min on 4 vCPUs (Intel Xeon).", "Together these used 56 vCPU-minutes."]}}